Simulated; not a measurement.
{"material": "Cm ScAl₃N₄(010) [wurtzite (11-20)] on Pca2₁ Bi₂MoO₆(120)", "family": "junctions of semiconductors and insulators", "design": {"substrate": "Bi2MoO6", "film": "ScAl3N4", "fit": 1}, "method": "One abrupt interface between two stoichiometric slabs in vacuum, at 0 K, with the film strained to the substrate. Indices are on the axes of each space group's standard setting. Each crystal was relaxed beforehand in r²SCAN+rVV10 in VASP. The learned potential PET-MAD ranked its faces and endings, and with D3 chose the arrangement, and but for magnetic metals and some other magnets set the film's thinning and inner displacements and each slab's far face, which DFT holds as they are. r²SCAN+rVV10 in our DFT code (PAW, 480 eV, dipole correction) relaxed up to 6 Å on each side of the interface, and the same atoms of each slab alone, for up to three pairs of endings. The values are those of the pair with the highest work of separation less the cost of its two cuts, which is the potential's less what the bare slabs gain in DFT. Band edges are those of the unstrained bulk crystals in HSE06, plus any spin–orbit shift from r²SCAN in VASP, lined up by the atoms' potentials in each slab's middle, and followed to the interface along any field there.", "check_against_measurements": {"summary": "The valence offsets were compared with published measurements on 103 pairs, whatever face was measured, and the conduction offsets on 40, many of them derived from measured gaps. They were 0.91 and 0.93 eV off (root mean square). Half of the valence offsets were within 0.38 eV, but 19 missed by over 1 eV, and the worst by 3.9 eV. Sorted afterwards, those with a face that is said to be made neutral by a partly filled plane, or with a warning of a field, did no better than predicting no change, and those with a gap of over 6 eV were about 1.2 eV off. The work and the dipole are unchecked. About a fifth of the library was added after this comparison: most of its magnets, ordered alloys and semimetals, every crystal of over 24 atoms, and those with Pr, Nd or a noble gas.", "properties": {"valence offset": {"bar": "missed, with a mean error in a change of 0.92 eV, against a bar of 0.35 and 1.76 for predicting no change", "least_change_taken_as_resolved": "0.95 eV"}, "conduction offset": {"bar": "missed, with a mean error in a change of 0.70 eV, against a bar of 0.35 and 1.42 for predicting no change", "least_change_taken_as_resolved": "0.95 eV"}}}, "known_limit": "Our DFT code often warns that a k-mesh, which is shifted off Γ, lacks the crystal's symmetry. For 107 bulk crystals with that warning, the HSE06 gaps were within 0.1 eV of VASP's. Its effect on the slabs is untested.", "warnings": ["Only those faces of Bi₂MoO₆ that have small cells were tried, so it may have one of lower energy.", "ScAl₃N₄ is a small ordered cell, which stands for a crystal whose mixed atoms are usually disordered. Its gap and band edges may differ from a random one's by a few tenths of an eV.", "Nothing tests how far the two crystals would react in time, or whether this interface could be grown. Other faces, endings or oxygen contents can give very different values."], "caution": "Some of these results are doubtful; see the notes after them.", "substrate": {"formula": "Bi2MoO6", "space_group": "Pca2_1", "lattice_lengths_A": [5.474, 16.184, 5.473], "face": "(120)", "cells_in_the_ending": 1, "outer_planes_before_relaxing": "O₂, Mo at 1.0 Å, Bi₂O at 1.7 Å, O₇ at 2.1 Å (the cut goes through a plane of O₉, and leaves it partly filled, with O₂)", "on_the_relaxed_bare_face": "each element's outermost atom lies at a depth of 0.0 Å for O, 1.2 Å for Mo and 2.1 Å for Bi", "hse06_gap_eV": 3.05, "r2scan_rvv10_gap_without_spin_orbit_coupling_eV": 2.25, "spin_orbit_coupling_included": true, "bare_ionisation_energy_eV": 7.49, "bare_electron_affinity_eV": 4.44}, "film": {"formula": "ScAl3N4", "space_group": "Cm", "lattice_lengths_A": [11.554, 3.202, 5.592], "face": "(010)", "cells_in_the_ending": 1, "outer_planes_before_relaxing": "ScAl₃N₄, ScAl₃N₄ at 1.6 Å", "on_the_relaxed_bare_face": "each element's outermost atom lies at a depth of 0.0 Å for Sc, 0.0 Å for N and 0.4 Å for Al", "note": "The lattice lengths are the unstrained crystal's, and the bare levels the strained film's.", "hse06_gap_eV": 5.04, "r2scan_rvv10_gap_without_spin_orbit_coupling_eV": 4.23, "spin_orbit_coupling_included": false, "bare_ionisation_energy_eV": 6.02, "bare_electron_affinity_eV": 0.98}, "fit": "2 cells of ScAl₃N₄(010) on 1 of Bi₂MoO₆(120), with [001] along [001], in 106.9 Å² and 336 atoms; the film is strained by −2.1% and −3.4% in the plane and +2.6% along its normal", "values": {"valence_offset_eV": 0.98, "conduction_offset_eV": 2.98, "work_of_separation_J_per_m2": 1.59, "shortest_distance_across_A": 1.76, "interface_dipole_eV": -0.49, "alignment": "staggered (type II), with the lower conduction edge in Bi₂MoO₆ and the higher valence edge in ScAl₃N₄"}, "standard_errors": {"work_of_separation_J_per_m2": 0.02, "valence_offset_eV": 0.05, "conduction_offset_eV": 0.05, "interface_dipole_eV": 0.17, "shortest_distance_across_A": 0.02}, "definitions": {"valence_offset_eV": "The film's valence edge less the substrate's.", "conduction_offset_eV": "The film's conduction edge less the substrate's.", "work_of_separation_J_per_m2": "The energy to part the interface into two relaxed slabs, with the film still strained.", "shortest_distance_across_A": "The shortest distance between an atom of the substrate and one of the film.", "interface_dipole_eV": "How far joining raises the film's levels against the substrate's, from where a common vacuum level puts them.", "standard_errors": "Rough allowances for tied endings, a field in a slab, charge in r²SCAN's bands or a semimetal's gap on the k-mesh. They aren't statistical, and leave out the method's own error."}, "search": ["the learned potential PET-MAD, with D3's dispersion, relaxed 64 placings of 2 pairs of endings, and has a work of separation of 1.68 J/m² for this one", "Bi₂MoO₆ ends, before relaxing and in one cell of its face, in O₂, Mo at 1.0 Å, Bi₂O at 1.7 Å, O₇ at 2.1 Å (the cut goes through a plane of O₉, and leaves it partly filled, with O₂)", "ScAl₃N₄ ends, before relaxing and in one cell of its face, in ScAl₃N₄, ScAl₃N₄ at 1.6 Å", "ScAl₃N₄'s indices are on its ordered cell's axes, and its (010) is the (11-20) face of its parent wurtzite"], "other_endings": ["in the same DFT with Bi₂MoO₆ ending in O₂, Bi at 0.4 Å, Mo at 1.0 Å, BiO at 1.7 Å (the cut goes through a plane of O₉, and leaves it partly filled, with O₂), which ranks 0.01 J/m² behind: valence offset +1.08 eV, conduction offset +3.08 eV, dipole −0.15 eV and work of separation 1.55 J/m², with a bare ionisation energy of 7.25 eV for Bi₂MoO₆ and Al–O nearest across (its joined cell's furthest atom, of O, moved 1.57 Å; less sure, for a rearranged joined cell)", "another pair of endings ties with the first, in this ranking or in the potential's alone, so its values could have come first"], "bonding": "shortest distance across 1.76 Å (Al–O, the film's atom first); contacts within 1.17 times their covalent radii and 0.7 Å of both atoms' shortest: Al–O 4.7 per nm² at 1.76–1.87 Å, N–Mo 1.9 per nm² at 1.77–2.37 Å, Sc–O 2.8 per nm² at 2.18–2.38 Å, N–Bi 1.9 per nm² at 2.33–2.38 Å", "structure": {"cell_A": [[5.473, 0.0, 0.0], [0.0, 19.539, 0.0], [0.0, 0.0, 53.76]], "symbols": "O O Mo Bi Bi O O O O O O O O Bi Bi O O Mo Mo O Bi O Bi O O O O O O O O O O Bi Bi Mo Mo Bi Bi O O O O O O O O O O Bi Bi O O Mo Mo O Bi O Bi O O O O O O O O O O Bi Bi Mo Mo Bi Bi O O O O O O O O O O Bi Bi O O Mo Mo O Bi O Bi O O O O O O O O O O Bi Bi Mo Mo Bi Bi O O O O O O O O O O Bi Bi O O Mo Mo O Bi O Bi O O O O O O O O Bi Bi Mo O O Sc Al Al Al N N N N Sc Al Al Al N N N N Sc Al Al Al N N N N Sc Al Al Al N N N N Sc Al Al Al N N N N Sc Al Al Al N N N N Sc Al Al Al N N N N Sc Al Al Al N N N N Sc Al Al Al N N N N Sc Al Al Al N N N N Sc Al Al Al N N N N Sc Al Al Al N N N N Sc Al Al Al N N N N Sc Al Al Al N N N N Sc Al Al Al N N N N Sc Al Al Al N N N N Sc Al Al Al N N N N Sc Al Al Al N N N N Sc Al Al Al N N N N Sc Al Al Al N N N N Sc Al Al Al N N N N Sc Al Al Al N N N N Sc Al Al Al N N N N Sc Al Al Al N N N N", "substrate_atoms": 144, "positions_from_the_learned_potential_A": [[3.65, 7.04, 7.98], [0.16, 5.18, 7.44], [5.08, 6.28, 8.62], [2.81, 11.96, 9.6], [0.2, 2.27, 9.43], [0.63, 7.69, 9.13], [0.79, 13.96, 9.29], [3.6, 3.03, 9.7], [1.78, 5.24, 9.61], [1.47, 10.36, 9.78], [4.47, 0.55, 9.91], [1.57, 0.43, 9.79], [4.08, 10.3, 9.86], [2.61, 8.44, 9.89], [0.21, 18.34, 10.15], [4.46, 5.44, 10.17], [4.04, 15.3, 10.21], [2.77, 4.37, 10.68], [5.34, 14.27, 10.73], [1.31, 3.13, 11.22], [2.8, 0.66, 11.54], [1.83, 12.81, 11.48], [5.44, 10.23, 11.56], [1.53, 8.38, 11.88], [4.36, 18.23, 11.9], [1.62, 18.22, 11.86], [4.28, 8.36, 11.94], [4.47, 12.76, 11.31], [0.66, 15.28, 12.02], [4.13, 3.13, 12.18], [2.78, 5.42, 12.16], [0.52, 1.04, 12.48], [3.26, 10.81, 12.54], [2.86, 16.43, 12.47], [0.1, 6.64, 12.44], [2.79, 12.48, 13.0], [0.07, 2.75, 13.13], [2.8, 8.71, 13.68], [0.03, 18.65, 13.74], [0.58, 4.41, 13.68], [3.45, 14.11, 13.51], [0.51, 9.78, 14.08], [1.47, 12.21, 14.12], [3.34, 19.48, 14.12], [2.03, 2.37, 14.19], [1.55, 6.95, 14.21], [4.35, 16.72, 14.22], [1.61, 16.67, 14.29], [4.28, 6.89, 14.29], [2.75, 5.15, 14.57], [0.08, 14.91, 14.58], [4.77, 2.1, 14.58], [4.2, 11.83, 14.67], [2.84, 1.27, 15.33], [0.1, 11.0, 15.42], [1.47, 0.44, 16.07], [2.81, 16.9, 16.16], [2.03, 10.17, 16.16], [0.02, 7.12, 16.18], [1.55, 5.38, 16.45], [4.35, 15.14, 16.46], [1.61, 15.09, 16.52], [4.28, 5.32, 16.53], [4.77, 9.9, 16.55], [0.6, 12.32, 16.62], [4.2, 0.06, 16.62], [3.25, 2.49, 16.66], [0.6, 17.61, 16.89], [3.25, 7.83, 16.96], [2.81, 13.27, 17.01], [0.02, 3.49, 17.02], [2.84, 9.52, 17.6], [0.1, 19.22, 17.67], [2.75, 5.72, 18.25], [0.08, 15.47, 18.27], [0.51, 1.38, 18.31], [3.34, 11.13, 18.38], [0.51, 6.71, 18.62], [1.47, 9.14, 18.65], [3.34, 16.42, 18.66], [2.03, 18.84, 18.72], [1.55, 3.88, 18.74], [4.35, 13.65, 18.75], [1.61, 13.6, 18.82], [4.28, 3.82, 18.82], [2.75, 2.08, 19.1], [0.08, 11.84, 19.12], [4.77, 18.57, 19.12], [4.2, 8.77, 19.21], [2.84, 17.74, 19.86], [0.1, 7.93, 19.95], [1.47, 16.91, 20.6], [2.81, 13.83, 20.69], [2.03, 7.1, 20.69], [0.02, 4.05, 20.71], [1.55, 2.31, 20.98], [4.35, 12.07, 20.99], [1.64, 12.02, 21.21], [4.31, 2.23, 21.02], [4.76, 6.82, 21.06], [0.61, 9.25, 21.19], [4.22, 16.44, 20.99], [3.3, 18.91, 21.25], [0.79, 14.5, 21.64], [3.19, 4.71, 21.47], [2.78, 10.06, 21.59], [5.43, 0.51, 21.55], [2.87, 6.41, 22.1], [5.37, 15.97, 22.22], [2.64, 2.76, 22.85], [0.12, 12.26, 22.82], [0.46, 17.39, 23.19], [3.33, 8.1, 22.89], [0.51, 3.63, 22.99], [1.5, 6.09, 23.14], [3.32, 13.05, 24.9], [1.59, 15.07, 24.56], [1.51, 0.79, 23.54], [4.29, 10.57, 23.35], [1.58, 10.52, 23.47], [4.28, 0.73, 23.38], [2.84, 18.65, 23.64], [5.44, 8.66, 23.76], [4.35, 15.23, 23.4], [4.29, 5.7, 23.61], [2.42, 14.2, 25.86], [0.15, 4.82, 24.45], [0.98, 13.46, 26.66], [2.78, 10.51, 25.33], [2.05, 4.01, 24.92], [0.04, 0.79, 25.41], [1.16, 18.38, 26.01], [4.27, 9.01, 25.51], [1.37, 8.91, 25.83], [4.18, 18.55, 25.37], [4.65, 3.66, 25.41], [0.56, 6.19, 25.54], [3.06, 15.75, 26.65], [3.06, 1.39, 26.42], [2.72, 7.1, 25.83], [5.39, 16.72, 25.5], [2.86, 3.31, 26.56], [2.88, 5.36, 27.1], [1.24, 3.23, 27.27], [2.78, 3.85, 46.32], [0.97, 1.7, 45.75], [2.46, 18.74, 45.9], [1.07, 6.43, 45.87], [0.8, 3.46, 46.06], [2.63, 1.01, 45.99], [0.91, 8.18, 46.29], [2.73, 5.79, 46.0], [5.39, 8.73, 44.6], [3.55, 6.4, 44.47], [5.41, 4.02, 44.5], [3.6, 1.52, 44.46], [3.4, 8.3, 44.47], [5.41, 5.94, 44.45], [3.68, 3.37, 44.58], [5.4, 1.03, 44.4], [2.69, 3.9, 42.88], [0.79, 1.58, 42.79], [2.62, 18.65, 42.83], [0.85, 6.4, 42.8], [0.69, 3.47, 42.83], [2.64, 1.05, 42.83], [0.89, 8.26, 42.89], [2.69, 5.96, 42.81], [5.41, 8.8, 41.2], [3.52, 6.47, 41.2], [5.37, 3.99, 41.2], [3.56, 1.51, 41.2], [3.41, 8.37, 41.2], [5.37, 5.93, 41.2], [3.65, 3.36, 41.2], [5.41, 1.09, 41.2], [2.67, 3.92, 39.56], [0.78, 1.59, 39.56], [2.63, 18.65, 39.56], [0.83, 6.39, 39.56], [0.68, 3.48, 39.56], [2.63, 1.04, 39.56], [0.92, 8.24, 39.56], [2.68, 5.98, 39.56], [5.41, 8.8, 37.92], [3.52, 6.47, 37.92], [5.37, 3.99, 37.92], [3.56, 1.51, 37.92], [3.41, 8.37, 37.92], [5.37, 5.93, 37.92], [3.65, 3.36, 37.92], [5.41, 1.09, 37.92], [2.67, 3.92, 36.27], [0.78, 1.59, 36.27], [2.63, 18.65, 36.27], [0.83, 6.39, 36.27], [0.68, 3.48, 36.27], [2.63, 1.04, 36.27], [0.92, 8.24, 36.28], [2.68, 5.98, 36.27], [5.41, 8.8, 34.63], [3.52, 6.47, 34.63], [5.37, 3.99, 34.63], [3.56, 1.51, 34.63], [3.41, 8.37, 34.63], [5.37, 5.93, 34.63], [3.65, 3.36, 34.63], [5.41, 1.09, 34.63], [2.67, 3.93, 32.99], [0.79, 1.58, 33.01], [2.62, 18.65, 33.03], [0.84, 6.44, 33.02], [0.69, 3.47, 33.04], [2.63, 1.04, 33.02], [0.9, 8.3, 32.95], [2.67, 6.0, 33.05], [5.44, 8.79, 31.21], [3.54, 6.48, 31.44], [5.39, 4.03, 31.43], [3.6, 1.5, 31.4], [3.41, 8.39, 31.29], [5.39, 5.96, 31.45], [3.68, 3.34, 31.37], [5.42, 1.02, 31.42], [2.72, 3.75, 29.69], [0.78, 1.49, 29.76], [2.69, 18.63, 29.89], [0.9, 6.41, 29.79], [0.75, 3.36, 29.93], [2.66, 1.03, 29.78], [0.9, 8.26, 29.49], [2.67, 5.83, 29.94], [5.44, 8.75, 27.6], [3.68, 6.25, 28.44], [0.08, 4.02, 28.35], [3.62, 0.76, 28.11], [3.45, 8.05, 27.98], [5.41, 5.78, 28.4], [3.92, 3.26, 28.02], [5.46, 0.89, 28.18], [2.78, 13.62, 46.32], [0.97, 11.47, 45.75], [2.46, 8.97, 45.9], [1.07, 16.2, 45.87], [0.8, 13.23, 46.06], [2.63, 10.78, 45.99], [0.91, 17.95, 46.29], [2.73, 15.56, 46.0], [5.39, 18.5, 44.6], [3.55, 16.17, 44.47], [5.41, 13.79, 44.5], [3.6, 11.29, 44.46], [3.4, 18.07, 44.47], [5.41, 15.71, 44.45], [3.68, 13.14, 44.58], [5.4, 10.8, 44.4], [2.69, 13.67, 42.88], [0.79, 11.35, 42.79], [2.62, 8.88, 42.83], [0.85, 16.17, 42.8], [0.69, 13.24, 42.83], [2.64, 10.82, 42.83], [0.89, 18.03, 42.89], [2.69, 15.73, 42.81], [5.41, 18.57, 41.2], [3.52, 16.24, 41.2], [5.37, 13.76, 41.2], [3.56, 11.28, 41.2], [3.41, 18.14, 41.2], [5.37, 15.7, 41.2], [3.65, 13.13, 41.2], [5.41, 10.86, 41.2], [2.67, 13.69, 39.56], [0.78, 11.36, 39.56], [2.63, 8.88, 39.56], [0.83, 16.16, 39.56], [0.68, 13.25, 39.56], [2.63, 10.81, 39.56], [0.92, 18.01, 39.56], [2.68, 15.75, 39.56], [5.41, 18.57, 37.92], [3.52, 16.24, 37.92], [5.37, 13.76, 37.92], [3.56, 11.28, 37.92], [3.41, 18.14, 37.92], [5.37, 15.7, 37.92], [3.65, 13.13, 37.92], [5.41, 10.86, 37.92], [2.67, 13.69, 36.27], [0.78, 11.36, 36.27], [2.63, 8.88, 36.27], [0.83, 16.16, 36.27], [0.68, 13.25, 36.27], [2.63, 10.81, 36.27], [0.92, 18.01, 36.28], [2.68, 15.75, 36.27], [5.41, 18.57, 34.63], [3.52, 16.24, 34.63], [5.37, 13.76, 34.63], [3.56, 11.28, 34.63], [3.41, 18.14, 34.63], [5.37, 15.7, 34.63], [3.65, 13.13, 34.63], [5.41, 10.86, 34.63], [2.68, 13.61, 32.95], [0.77, 11.34, 32.97], [2.64, 8.9, 32.95], [0.84, 16.13, 33.01], [0.66, 13.24, 32.97], [2.65, 10.84, 32.97], [0.92, 17.98, 33.01], [2.68, 15.68, 33.02], [5.41, 18.52, 31.36], [3.53, 16.2, 31.41], [5.36, 13.74, 31.31], [3.58, 11.25, 31.31], [3.44, 18.07, 31.48], [5.39, 15.67, 31.37], [3.61, 13.12, 31.22], [5.44, 10.87, 31.32], [2.66, 13.72, 29.54], [0.81, 11.31, 29.64], [2.65, 8.82, 29.53], [0.86, 16.17, 29.75], [0.65, 13.25, 29.63], [2.66, 10.81, 29.64], [1.0, 18.0, 29.75], [2.7, 15.76, 29.75], [0.24, 18.46, 27.98], [3.59, 16.46, 28.25], [5.33, 13.93, 28.03], [3.81, 11.46, 28.33], [3.61, 18.32, 28.32], [5.38, 15.84, 28.14], [3.63, 13.2, 27.77], [5.38, 10.67, 28.17]], "relaxed_positions_A": [[3.65, 7.04, 7.98], [0.16, 5.18, 7.44], [5.08, 6.28, 8.62], [2.81, 11.96, 9.6], [0.2, 2.27, 9.43], [0.63, 7.69, 9.13], [0.79, 13.96, 9.29], [3.6, 3.03, 9.7], [1.78, 5.24, 9.61], [1.47, 10.36, 9.78], [4.47, 0.55, 9.91], [1.57, 0.43, 9.79], [4.08, 10.3, 9.86], [2.61, 8.44, 9.89], [0.21, 18.34, 10.15], [4.46, 5.44, 10.17], [4.04, 15.3, 10.21], [2.77, 4.37, 10.68], [5.34, 14.27, 10.73], [1.31, 3.13, 11.22], [2.8, 0.66, 11.54], [1.83, 12.81, 11.48], [5.44, 10.23, 11.56], [1.53, 8.38, 11.88], [4.36, 18.23, 11.9], [1.62, 18.22, 11.86], [4.28, 8.36, 11.94], [4.47, 12.76, 11.31], [0.66, 15.28, 12.02], [4.13, 3.13, 12.18], [2.78, 5.42, 12.16], [0.52, 1.04, 12.48], [3.26, 10.81, 12.54], [2.86, 16.43, 12.47], [0.1, 6.64, 12.44], [2.79, 12.48, 13.0], [0.07, 2.75, 13.13], [2.8, 8.71, 13.68], [0.03, 18.65, 13.74], [0.58, 4.41, 13.68], [3.45, 14.11, 13.51], [0.51, 9.78, 14.08], [1.47, 12.21, 14.12], [3.34, 19.48, 14.12], [2.03, 2.37, 14.19], [1.55, 6.95, 14.21], [4.35, 16.72, 14.22], [1.61, 16.67, 14.29], [4.28, 6.89, 14.29], [2.75, 5.15, 14.57], [0.08, 14.91, 14.58], [4.77, 2.1, 14.58], [4.2, 11.83, 14.67], [2.84, 1.27, 15.33], [0.1, 11.0, 15.42], [1.47, 0.44, 16.07], [2.81, 16.9, 16.16], [2.03, 10.17, 16.16], [0.02, 7.12, 16.18], [1.55, 5.38, 16.45], [4.35, 15.14, 16.46], [1.61, 15.09, 16.52], [4.28, 5.32, 16.53], [4.77, 9.9, 16.55], [0.6, 12.32, 16.62], [4.2, 0.06, 16.62], [3.25, 2.49, 16.66], [0.6, 17.61, 16.89], [3.25, 7.83, 16.96], [2.81, 13.27, 17.01], [0.02, 3.49, 17.02], [2.84, 9.52, 17.6], [0.1, 19.22, 17.67], [2.75, 5.72, 18.25], [0.08, 15.47, 18.27], [0.51, 1.38, 18.31], [3.34, 11.13, 18.38], [0.51, 6.71, 18.62], [1.47, 9.14, 18.65], [3.34, 16.42, 18.66], [2.03, 18.84, 18.72], [1.55, 3.88, 18.74], [4.35, 13.65, 18.75], [1.61, 13.6, 18.82], [4.28, 3.82, 18.82], [2.75, 2.08, 19.1], [0.08, 11.84, 19.12], [4.77, 18.57, 19.12], [4.2, 8.77, 19.21], [2.84, 17.74, 19.86], [0.1, 7.93, 19.95], [1.47, 16.91, 20.6], [2.81, 13.83, 20.69], [2.03, 7.1, 20.69], [0.02, 4.05, 20.71], [1.55, 2.31, 20.98], [4.35, 12.07, 20.99], [1.63, 12.02, 21.19], [4.3, 2.24, 21.0], [4.76, 6.85, 21.07], [0.61, 9.27, 21.17], [4.25, 16.41, 20.93], [3.31, 18.86, 21.25], [0.83, 14.5, 21.63], [3.2, 4.73, 21.36], [2.76, 10.03, 21.61], [5.47, 0.56, 21.64], [2.85, 6.37, 22.1], [5.4, 15.98, 22.18], [2.66, 2.72, 22.87], [0.12, 12.27, 22.81], [0.44, 17.41, 23.18], [3.27, 8.1, 22.9], [0.41, 3.59, 22.96], [1.46, 6.0, 23.09], [3.21, 13.03, 24.83], [1.53, 15.11, 24.6], [1.54, 0.85, 23.49], [4.28, 10.57, 23.38], [1.56, 10.51, 23.44], [4.25, 0.86, 23.38], [2.92, 18.76, 23.73], [5.41, 8.64, 23.76], [4.36, 15.19, 23.32], [4.24, 5.67, 23.54], [2.34, 14.15, 25.88], [0.11, 4.77, 24.43], [0.89, 13.41, 26.64], [2.76, 10.54, 25.29], [1.88, 3.97, 24.9], [0.21, 0.87, 25.75], [1.2, 18.33, 26.06], [4.21, 8.96, 25.48], [1.31, 8.93, 25.77], [4.26, 18.68, 25.47], [4.53, 3.64, 25.38], [0.47, 6.2, 25.48], [2.99, 15.71, 26.62], [2.88, 1.36, 26.41], [2.65, 7.12, 25.82], [5.38, 16.74, 25.39], [2.85, 3.33, 26.57], [2.82, 5.31, 27.03], [1.21, 3.22, 27.31], [2.67, 3.78, 46.29], [0.86, 1.63, 45.72], [2.35, 18.68, 45.87], [0.96, 6.37, 45.84], [0.69, 3.39, 46.02], [2.51, 0.94, 45.95], [0.79, 8.11, 46.26], [2.62, 5.73, 45.97], [5.27, 8.67, 44.57], [3.44, 6.34, 44.43], [5.3, 3.95, 44.47], [3.48, 1.45, 44.42], [3.28, 8.24, 44.43], [5.3, 5.88, 44.42], [3.56, 3.31, 44.55], [5.29, 0.97, 44.37], [2.58, 3.83, 42.85], [0.68, 1.52, 42.76], [2.51, 18.58, 42.8], [0.74, 6.34, 42.77], [0.57, 3.41, 42.8], [2.53, 0.99, 42.8], [0.78, 8.19, 42.86], [2.58, 5.89, 42.78], [5.3, 8.74, 41.17], [3.4, 6.41, 41.17], [5.26, 3.93, 41.17], [3.45, 1.44, 41.17], [3.3, 8.3, 41.17], [5.26, 5.87, 41.17], [3.54, 3.29, 41.17], [5.3, 1.03, 41.17], [2.56, 3.85, 39.53], [0.67, 1.52, 39.53], [2.52, 18.58, 39.53], [0.71, 6.33, 39.53], [0.56, 3.42, 39.53], [2.52, 0.98, 39.53], [0.8, 8.18, 39.53], [2.56, 5.92, 39.53], [5.3, 8.74, 37.89], [3.4, 6.41, 37.88], [5.26, 3.93, 37.89], [3.45, 1.44, 37.88], [3.3, 8.3, 37.89], [5.26, 5.87, 37.88], [3.54, 3.29, 37.89], [5.3, 1.03, 37.88], [2.56, 3.85, 36.24], [0.67, 1.52, 36.24], [2.52, 18.58, 36.24], [0.71, 6.33, 36.24], [0.56, 3.42, 36.24], [2.52, 0.98, 36.24], [0.8, 8.18, 36.24], [2.56, 5.92, 36.24], [5.3, 8.74, 34.6], [3.4, 6.41, 34.6], [5.26, 3.93, 34.6], [3.45, 1.44, 34.6], [3.3, 8.3, 34.6], [5.26, 5.87, 34.6], [3.54, 3.29, 34.6], [5.3, 1.03, 34.6], [2.56, 3.85, 32.95], [0.67, 1.52, 32.97], [2.5, 18.6, 33.01], [0.73, 6.38, 33.0], [0.58, 3.4, 33.01], [2.52, 0.98, 32.97], [0.79, 8.24, 32.91], [2.56, 5.92, 33.0], [5.33, 8.72, 31.18], [3.43, 6.42, 31.4], [5.28, 3.97, 31.4], [3.49, 1.43, 31.35], [3.29, 8.33, 31.24], [5.28, 5.92, 31.41], [3.57, 3.28, 31.32], [5.3, 0.94, 31.36], [2.61, 3.68, 29.63], [0.67, 1.42, 29.7], [2.58, 18.57, 29.88], [0.8, 6.37, 29.75], [0.65, 3.28, 29.92], [2.55, 0.96, 29.71], [0.8, 8.22, 29.45], [2.56, 5.76, 29.89], [5.36, 8.7, 27.55], [3.58, 6.21, 28.41], [0.02, 3.99, 28.35], [3.47, 0.62, 28.03], [3.33, 7.99, 27.92], [5.32, 5.74, 28.36], [3.89, 3.18, 27.99], [5.35, 0.79, 28.05], [2.67, 13.55, 46.29], [0.86, 11.4, 45.72], [2.35, 8.91, 45.87], [0.96, 16.14, 45.84], [0.69, 13.16, 46.02], [2.51, 10.71, 45.95], [0.79, 17.88, 46.26], [2.62, 15.5, 45.97], [5.27, 18.44, 44.57], [3.44, 16.11, 44.43], [5.3, 13.72, 44.47], [3.48, 11.22, 44.42], [3.28, 18.01, 44.43], [5.3, 15.65, 44.42], [3.56, 13.08, 44.55], [5.29, 10.74, 44.37], [2.58, 13.6, 42.85], [0.68, 11.29, 42.76], [2.51, 8.81, 42.8], [0.74, 16.11, 42.77], [0.57, 13.18, 42.8], [2.53, 10.76, 42.8], [0.78, 17.96, 42.86], [2.58, 15.66, 42.78], [5.3, 18.51, 41.17], [3.4, 16.18, 41.17], [5.26, 13.7, 41.17], [3.45, 11.21, 41.17], [3.3, 18.07, 41.17], [5.26, 15.64, 41.17], [3.54, 13.06, 41.17], [5.3, 10.8, 41.17], [2.56, 13.62, 39.53], [0.67, 11.29, 39.53], [2.52, 8.81, 39.53], [0.71, 16.1, 39.53], [0.56, 13.19, 39.53], [2.52, 10.75, 39.53], [0.8, 17.95, 39.53], [2.56, 15.68, 39.53], [5.3, 18.51, 37.89], [3.4, 16.18, 37.88], [5.26, 13.7, 37.89], [3.45, 11.21, 37.88], [3.3, 18.07, 37.89], [5.26, 15.64, 37.88], [3.54, 13.06, 37.89], [5.3, 10.8, 37.88], [2.56, 13.62, 36.24], [0.67, 11.29, 36.24], [2.52, 8.81, 36.24], [0.71, 16.1, 36.24], [0.56, 13.19, 36.24], [2.52, 10.75, 36.24], [0.8, 17.95, 36.24], [2.56, 15.68, 36.24], [5.3, 18.51, 34.6], [3.4, 16.18, 34.6], [5.26, 13.7, 34.6], [3.45, 11.21, 34.6], [3.3, 18.07, 34.6], [5.26, 15.64, 34.6], [3.54, 13.06, 34.6], [5.3, 10.8, 34.6], [2.56, 13.54, 32.92], [0.65, 11.27, 32.94], [2.53, 8.84, 32.92], [0.73, 16.06, 32.99], [0.54, 13.17, 32.93], [2.54, 10.79, 32.93], [0.81, 17.92, 32.98], [2.56, 15.6, 32.99], [5.29, 18.44, 31.34], [3.42, 16.12, 31.39], [5.24, 13.68, 31.28], [3.46, 11.19, 31.27], [3.32, 18.0, 31.46], [5.27, 15.62, 31.34], [3.49, 13.06, 31.18], [5.32, 10.8, 31.28], [2.53, 13.64, 29.5], [0.68, 11.25, 29.6], [2.54, 8.78, 29.49], [0.76, 16.09, 29.75], [0.52, 13.19, 29.59], [2.55, 10.78, 29.58], [0.9, 17.94, 29.73], [2.59, 15.67, 29.73], [0.13, 18.27, 27.96], [3.48, 16.38, 28.23], [5.23, 13.89, 27.98], [3.69, 11.42, 28.24], [3.5, 18.23, 28.31], [5.29, 15.8, 28.11], [3.52, 13.17, 27.69], [5.25, 10.62, 28.11]], "largest_force_eV_per_A": 0.146}, "notes_on_the_results": {"warnings": ["Bi₂MoO₆'s bare levels, and so the dipole, are those of its partly filled plane, and may be far from a real surface's. So may the line-up, where the crystals hardly bond.", "The joined cell has rearranged, moving an atom of O in Bi₂MoO₆ by 1.7 Å, and another search could end elsewhere.", "Alone, the slab of Bi₂MoO₆ has rearranged, moving an atom of O by 1.4 Å. Its bare levels are that slab's, and the work is measured against it."]}, "run_times": ["structure search with the learned potential PET-MAD and D3 (336 atoms): 2,922 s on 16 vCPUs (AMD EPYC).", "r²SCAN+rVV10 potentials and edges of a bulk crystal in our DFT code, 2 runs (8 to 36 atoms): 4 to 11 s each on 16 vCPUs (AMD EPYC).", "HSE06 band edges of a bulk crystal in our DFT code (36 atoms): 47 s on 60 vCPUs (AMD EPYC).", "HSE06 band edges of a bulk crystal in our DFT code (8 atoms): 8 s on 16 vCPUs (AMD EPYC).", "r²SCAN+rVV10 relaxation of a slab in our DFT code, 2 runs (336 atoms): 1,726 to 2,217 s each on 60 vCPUs (Intel Xeon).", "r²SCAN+rVV10 single point of a slab in our DFT code, 2 runs (336 atoms): 282 to 433 s each on 60 vCPUs (Intel Xeon).", "r²SCAN+rVV10 relaxation of a slab in our DFT code, 3 runs (144 to 192 atoms): 174 to 319 s each on 16 vCPUs (AMD EPYC, Intel Xeon).", "r²SCAN+rVV10 single point of a slab in our DFT code, 3 runs (144 to 192 atoms): 112 to 150 s each on 16 vCPUs (AMD EPYC, Intel Xeon)."]}